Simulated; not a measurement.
{"series": "Wet etching by H₃O⁺ (hydrolysis), with 2 further water molecules: Si(OH)₃ bound to another Si through O", "what_changes": "the group that leaves", "about": "These values are gathered from the members' own records, and the series may have further members that aren't given here. A pair of members is compared in the methods that have both. The methods disagree on it if two put it in opposite orders, each by more than any stated margin, and it's otherwise too close to tell if one is within that margin. Signs are counted likewise. A percentage is null where the mean size is within the margin. Agreement between methods doesn't show that they're right.", "quantities": [{"quantity": "the free-energy barrier at 25 °C, in kJ/mol, as the largest rise from the separate reactants, their complex or an intermediate", "methods_and_checks": ["Each cluster is a free molecule, whose name gives the bond that breaks after a dash, or as atoms 1 and 2 of its SMILES, and one step's rate isn't a film's etch rate. The functionals' values are def2-TZVPD single points by PySCF 2.15.1, in SMD water unless another continuum is named, on B3LYP-D4's structures, which a learned potential proposed, and with B3LYP-D4's vibrations. Any CCSD(T) is Psi4 1.11's DLPNO, with MP2's correction to the basis limit and ωB97M-V's solvation. The separate reactants are the cluster alone, and the etchant with its waters, each at 1 mol/L but for water, which is pure. Every method's barrier is along the path whose top is the lowest found by ωB97M-V, though it may start from a minimum beside that path, and every method's highest free energy is on that same path, which needn't be the lowest by the other methods. These calculations missed their check against measurements. ωB97M-V's barriers are 13 kJ/mol (17%) off on average for molecules in water, and order 49 of 53 clearly different pairs rightly, but its differences are about as far off as the measured ones are large. Against films' etch rates it's 27 kJ/mol (30%) off for Si, Ge and their compounds, and 44 (54%) too low for metals' oxides. It orders only 24 of 35 clear pairs of films rightly, and wrongly makes nitride faster than silica in dilute HF, and Ge slower than Si in H₂O₂.", "H₃O⁺ has to stay beside the bond, and one of its own few waters attacks, so its barrier is probably higher than in a bath. ", "Water's own path also runs in such a bath, so a barrier above water's doesn't mean that this etchant slows the step."], "members": [{"member": "Si(OH)₃–OSiH₃", "note": "Associative.", "PBE0-D3(BJ)": 82.0, "r²SCAN-D4": 79.3, "LC-ωPBE-D3(BJ)": 82.0, "CCSD(T)": 85.8, "ωB97M-V in C-PCM": 75.4}, {"member": "Si(OH)₃–OSi(OH)₃", "note": "Associative.", "PBE0-D3(BJ)": 85.4, "LC-ωPBE-D3(BJ)": 86.8, "ωB97M-V in C-PCM": 73.7}]}, {"quantity": "the path's highest free energy above the separate reactants at 25 °C, in kJ/mol", "methods_and_checks": ["Each cluster is a free molecule, whose name gives the bond that breaks after a dash, or as atoms 1 and 2 of its SMILES, and one step's rate isn't a film's etch rate. The functionals' values are def2-TZVPD single points by PySCF 2.15.1, in SMD water unless another continuum is named, on B3LYP-D4's structures, which a learned potential proposed, and with B3LYP-D4's vibrations. Any CCSD(T) is Psi4 1.11's DLPNO, with MP2's correction to the basis limit and ωB97M-V's solvation. The separate reactants are the cluster alone, and the etchant with its waters, each at 1 mol/L but for water, which is pure. Every method's barrier is along the path whose top is the lowest found by ωB97M-V, though it may start from a minimum beside that path, and every method's highest free energy is on that same path, which needn't be the lowest by the other methods. These calculations missed their check against measurements. ωB97M-V's barriers are 13 kJ/mol (17%) off on average for molecules in water, and order 49 of 53 clearly different pairs rightly, but its differences are about as far off as the measured ones are large. Against films' etch rates it's 27 kJ/mol (30%) off for Si, Ge and their compounds, and 44 (54%) too low for metals' oxides. It orders only 24 of 35 clear pairs of films rightly, and wrongly makes nitride faster than silica in dilute HF, and Ge slower than Si in H₂O₂.", "H₃O⁺ has to stay beside the bond, and one of its own few waters attacks, so its barrier is probably higher than in a bath. ", "Water's own path also runs in such a bath, so a barrier above water's doesn't mean that this etchant slows the step."], "members": [{"member": "Si(OH)₃–OSiH₃", "PBE0-D3(BJ)": 82.0, "r²SCAN-D4": 79.3, "LC-ωPBE-D3(BJ)": 82.0, "CCSD(T)": 85.8, "ωB97M-V in C-PCM": 75.4}, {"member": "Si(OH)₃–OSi(OH)₃", "PBE0-D3(BJ)": 85.4, "LC-ωPBE-D3(BJ)": 86.8, "ωB97M-V in C-PCM": 73.7}]}]}